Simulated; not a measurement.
{"material": "Fm-3m TiN(100) on Pna2₁ CdP₂(100)", "family": "metals on semiconductors and insulators", "design": {"substrate": "CdP2", "film": "TiN", "fit": 1}, "method": "One abrupt interface between two stoichiometric slabs in vacuum, at 0 K, with the film strained to the substrate. Indices are on the axes of each space group's standard setting. Each crystal was relaxed beforehand in r²SCAN+rVV10 in VASP. The learned potential PET-MAD ranked its faces and endings, and with D3 chose the arrangement, and but for magnetic metals and some other magnets set the film's thinning and inner displacements and each slab's far face, which DFT holds as they are. r²SCAN+rVV10 in our DFT code (PAW, 480 eV, dipole correction) relaxed up to 6 Å on each side of the interface, and the same atoms of each slab alone, for up to three pairs of endings. The values are those of the pair with the highest work of separation less the cost of its two cuts, which is the potential's less what the bare slabs gain in DFT. Band edges are those of the unstrained bulk crystals in HSE06, plus any spin–orbit shift from r²SCAN in VASP, lined up by the atoms' potentials in each slab's middle, and followed to the interface along any field there.", "check_against_measurements": {"summary": "The barriers were compared with published measurements on 249 pairs, whatever face was measured and with a pair's two barriers related by its measured gap, and were 0.45 eV off for electrons and 0.53 for holes (root mean square), with the largest misses on wide gaps. Their differences between two substrates under one metal beat predicting none, though for electrons only narrowly without the gaps of over 5 eV, but those between two metals on one substrate didn't: they were 0.44 eV off against 0.38, though 70% of those measured at 0.2 eV or more had the right sign. The works were compared with those of 62 pairs, mostly from liquid drops on ceramics or glass and then raised by 28% (the median by which the solid metals' calculated surface energies exceed their liquids' measured surface tensions), and were 0.76 J/m² too high on average, most of all on nitrides, SiC and diamond, and their differences were worse than predicting none (1.04 against 0.54 J/m²). The dipole is unchecked. Where two metals' barriers were calculated to differ by 0.65 eV or more, the measured difference was typically a third of that, so a ranking of metals is the calculation's, and may not hold in real contacts. The 25 electron barriers that were calculated at 0.6 eV or less, with 1.5 eV or more for holes, were 0.5 eV too low on average. About a fifth of the library was added after this comparison: most of its magnets, ordered alloys and semimetals, every crystal of over 24 atoms, and those with Pr, Nd or a noble gas. Eleven electron barriers with those metals, seven of them Cr's, were then 0.77 eV off, or 0.43 without Cr on BN, which was 2.2 eV too low. Three more were stopped unfinished.", "properties": {"electron barrier": {"bar": "missed, with an error in a change of substrate of 0.63 eV, against a bar of 0.40 and 1.31 for predicting no change", "least_change_taken_as_resolved": "0.65 eV"}, "hole barrier": {"bar": "missed, with an error in a change of substrate of 0.80 eV, against a bar of 0.40 and 1.71 for predicting no change", "least_change_taken_as_resolved": "0.8 eV"}}, "failed": {"a barrier's change between two metals on one substrate": "an error of 0.44 eV, against a bar of 0.40 and 0.38 for predicting no change", "work of separation": "an error in a change of 1.04 J/m², against a bar of 0.45 and 0.54 for predicting no change"}}, "known_limit": "Against measurements of liquid metals on crystals with a gap, this method's works of separation did worse than predicting no change. They are those of ideal, clean faces, and can be many times the measured ones, above all on diamond, SiC and nitrides.", "warnings": ["Nothing tests how far the two crystals would react in time, or whether this interface could be grown. Other faces, endings or oxygen contents can give very different values."], "substrate": {"formula": "CdP2", "space_group": "Pna2_1", "lattice_lengths_A": [9.919, 5.402, 5.17], "face": "(100)", "cells_in_the_ending": 1, "outer_planes_before_relaxing": "Cd, P at 0.3 Å, P₂ at 1.5 Å, P at 2.7 Å", "on_the_relaxed_bare_face": "each element's outermost atom lies at a depth of 0.0 Å for P and 0.3 Å for Cd", "hse06_gap_eV": 2.12, "r2scan_rvv10_gap_without_spin_orbit_coupling_eV": 1.6, "spin_orbit_coupling_included": true, "bare_ionisation_energy_eV": 5.06, "bare_electron_affinity_eV": 2.94}, "film": {"formula": "TiN", "space_group": "Fm-3m", "lattice_lengths_A": [4.233, 4.233, 4.233], "face": "(100)", "cells_in_the_ending": 1, "outer_planes_before_relaxing": "TiN, TiN at 2.1 Å", "on_the_relaxed_bare_face": "each element's outermost atom lies at a depth of 0.0 Å for N and 0.2 Å for Ti", "note": "The lattice lengths are the unstrained crystal's, and the bare levels the strained film's.", "bare_work_function_eV": 2.8}, "fit": "13 cells of TiN(100) on 4 of CdP₂(100), with [05-1] along [001], in 111.7 Å² and 252 atoms; the film is strained by +0.1% and −4.2% in the plane and +0.9% along its normal", "values": {"electron_barrier_eV": 0.66, "hole_barrier_eV": 1.46, "work_of_separation_J_per_m2": 0.7, "shortest_distance_across_A": 2.46, "interface_dipole_eV": -0.8}, "standard_errors": {}, "definitions": {"electron_barrier_eV": "The substrate's conduction edge less the Fermi level.", "hole_barrier_eV": "The Fermi level less the substrate's valence edge.", "work_of_separation_J_per_m2": "The energy to part the interface into two relaxed slabs, with the film still strained.", "shortest_distance_across_A": "The shortest distance between an atom of the substrate and one of the film.", "interface_dipole_eV": "How far joining raises the film's levels against the substrate's, from where a common vacuum level puts them."}, "search": ["the learned potential PET-MAD, with D3's dispersion, relaxed 32 placings, and has a work of separation of 0.80 J/m² for this one", "CdP₂ ends, before relaxing and in one cell of its face, in Cd, P at 0.3 Å, P₂ at 1.5 Å, P at 2.7 Å", "TiN ends, before relaxing and in one cell of its face, in TiN, TiN at 2.1 Å"], "other_endings": [], "bonding": "shortest distance across 2.46 Å (N–Cd, the film's atom first); contacts within 1.17 times their covalent radii and 0.7 Å of both atoms' shortest: N–Cd 0.9 per nm² at 2.46 Å, Ti–P 3.6 per nm² at 2.80–2.85 Å, Ti–Cd 4.5 per nm² at 2.91–3.33 Å", "structure": {"cell_A": [[10.34, 0.0, 0.0], [0.0, 10.805, 0.0], [0.0, 0.0, 44.8]], "symbols": "Cd P P P P Cd Cd P P P P Cd Cd P P P P Cd Cd P P P P Cd Cd P P P P Cd Cd P P P P Cd Cd P P P P Cd Cd P P P P Cd Cd P P P P Cd Cd P P P P Cd Cd P P P P Cd Cd P P P P Cd Cd P P P P Cd Cd P P P P Cd Cd P P P P Cd Cd P P P P Cd Ti N Ti N Ti N Ti N Ti N Ti N Ti N Ti N Ti N Ti N Ti N Ti N Ti N Ti N Ti N Ti N Ti N Ti N Ti N Ti N Ti N Ti N Ti N Ti N Ti N Ti N Ti N Ti N Ti N Ti N Ti N Ti N Ti N Ti N Ti N Ti N Ti N Ti N Ti N Ti N Ti N Ti N Ti N Ti N Ti N Ti N Ti N Ti N Ti N Ti N Ti N Ti N Ti N Ti N Ti N Ti N Ti N Ti N Ti N Ti N Ti N Ti N Ti N Ti N Ti N Ti N Ti N Ti N Ti N Ti N Ti N Ti N Ti N Ti N Ti N Ti N Ti N Ti N", "substrate_atoms": 96, "positions_from_the_learned_potential_A": [[2.79, 0.64, 7.26], [4.52, 2.5, 6.98], [3.41, 3.84, 8.27], [0.71, 1.5, 8.42], [1.79, 3.02, 9.53], [0.01, 4.85, 9.87], [2.59, 2.16, 11.76], [4.38, 0.32, 12.09], [3.36, 4.18, 13.22], [0.77, 1.23, 13.34], [1.79, 5.08, 14.47], [0.0, 3.24, 14.8], [2.59, 0.54, 16.72], [4.38, 2.38, 17.05], [3.36, 3.93, 18.18], [0.77, 1.48, 18.3], [1.79, 3.02, 19.43], [0.0, 4.86, 19.76], [2.58, 2.16, 21.69], [4.45, 0.39, 22.01], [3.27, 4.2, 23.19], [0.85, 1.16, 23.36], [1.83, 5.36, 24.41], [0.21, 3.34, 24.54], [2.79, 6.05, 7.26], [4.52, 7.9, 6.98], [3.41, 9.24, 8.27], [0.71, 6.9, 8.42], [1.79, 8.42, 9.53], [0.01, 10.25, 9.87], [2.59, 7.56, 11.76], [4.38, 5.72, 12.09], [3.36, 9.58, 13.22], [0.77, 6.63, 13.34], [1.79, 10.49, 14.47], [0.0, 8.64, 14.8], [2.59, 5.94, 16.72], [4.38, 7.79, 17.05], [3.36, 9.33, 18.18], [0.77, 6.88, 18.3], [1.79, 8.42, 19.43], [0.0, 10.26, 19.76], [2.67, 7.46, 21.53], [4.37, 5.63, 21.99], [3.34, 9.58, 22.92], [0.78, 6.61, 23.05], [1.99, 10.41, 24.39], [0.11, 8.64, 24.34], [7.96, 0.64, 7.26], [9.69, 2.5, 6.98], [8.58, 3.84, 8.27], [5.88, 1.5, 8.42], [6.96, 3.02, 9.53], [5.18, 4.85, 9.87], [7.76, 2.16, 11.76], [9.55, 0.32, 12.09], [8.53, 4.18, 13.22], [5.94, 1.23, 13.34], [6.96, 5.08, 14.47], [5.17, 3.24, 14.8], [7.76, 0.54, 16.72], [9.55, 2.38, 17.05], [8.53, 3.93, 18.18], [5.94, 1.48, 18.3], [6.96, 3.02, 19.43], [5.17, 4.86, 19.76], [7.75, 2.23, 21.73], [9.58, 0.41, 22.01], [8.48, 4.21, 23.29], [6.05, 1.16, 23.38], [6.91, 5.26, 24.52], [5.18, 3.24, 24.55], [7.96, 6.05, 7.26], [9.69, 7.9, 6.98], [8.58, 9.24, 8.27], [5.88, 6.9, 8.42], [6.96, 8.42, 9.53], [5.18, 10.25, 9.87], [7.76, 7.56, 11.76], [9.55, 5.72, 12.09], [8.53, 9.58, 13.22], [5.94, 6.63, 13.34], [6.96, 10.49, 14.47], [5.17, 8.64, 14.8], [7.76, 5.94, 16.72], [9.55, 7.79, 17.05], [8.53, 9.33, 18.18], [5.94, 6.88, 18.3], [6.96, 8.42, 19.43], [5.17, 10.26, 19.76], [7.79, 7.51, 21.59], [9.46, 5.64, 21.99], [8.53, 9.59, 22.97], [5.96, 6.6, 23.14], [7.14, 10.39, 24.47], [5.19, 8.65, 24.33], [9.33, 5.91, 37.62], [9.73, 7.98, 37.82], [9.72, 7.98, 35.59], [9.33, 5.91, 35.61], [9.33, 5.9, 33.5], [9.73, 7.98, 33.47], [9.72, 7.98, 31.31], [9.33, 5.9, 31.37], [9.33, 5.9, 29.22], [9.73, 7.98, 29.21], [9.71, 7.96, 27.21], [9.34, 5.9, 27.03], [2.96, 5.07, 37.62], [3.36, 7.15, 37.82], [3.36, 7.15, 35.59], [2.96, 5.07, 35.61], [2.97, 5.07, 33.5], [3.36, 7.15, 33.47], [3.36, 7.15, 31.32], [2.96, 5.07, 31.38], [2.96, 5.07, 29.26], [3.36, 7.15, 29.21], [3.36, 7.15, 27.2], [3.0, 5.07, 27.13], [0.58, 3.41, 37.62], [0.98, 5.49, 37.82], [0.98, 5.49, 35.59], [0.58, 3.41, 35.61], [0.58, 3.41, 33.5], [0.98, 5.49, 33.47], [0.97, 5.49, 31.32], [0.58, 3.41, 31.37], [0.58, 3.41, 29.24], [0.98, 5.49, 29.19], [1.01, 5.49, 27.11], [0.58, 3.4, 27.0], [6.94, 4.24, 37.62], [7.34, 6.32, 37.82], [7.34, 6.32, 35.59], [6.94, 4.24, 35.61], [6.94, 4.24, 33.5], [7.34, 6.32, 33.47], [7.34, 6.32, 31.32], [6.94, 4.24, 31.39], [6.95, 4.24, 29.28], [7.34, 6.31, 29.19], [7.34, 6.29, 27.08], [6.95, 4.21, 27.17], [4.56, 2.58, 37.62], [4.95, 4.66, 37.82], [4.95, 4.66, 35.59], [4.56, 2.58, 35.61], [4.56, 2.58, 33.5], [4.95, 4.66, 33.47], [4.95, 4.66, 31.34], [4.56, 2.58, 31.38], [4.55, 2.58, 29.26], [4.96, 4.65, 29.25], [4.97, 4.68, 27.26], [4.56, 2.59, 26.97], [2.17, 0.92, 37.62], [2.57, 2.99, 37.82], [2.57, 3.0, 35.59], [2.17, 0.92, 35.61], [2.17, 0.92, 33.5], [2.57, 3.0, 33.47], [2.56, 2.99, 31.33], [2.17, 0.91, 31.38], [2.16, 0.91, 29.25], [2.57, 2.99, 29.23], [2.58, 2.99, 27.23], [2.16, 0.95, 27.12], [10.12, 10.06, 37.62], [0.18, 1.33, 37.82], [0.18, 1.33, 35.59], [10.12, 10.06, 35.61], [10.12, 10.06, 33.5], [0.18, 1.33, 33.47], [0.18, 1.33, 31.32], [10.12, 10.06, 31.36], [10.11, 10.05, 29.21], [0.17, 1.33, 29.21], [0.17, 1.32, 27.21], [10.1, 10.07, 27.02], [8.53, 1.75, 37.62], [8.93, 3.83, 37.82], [8.93, 3.83, 35.59], [8.53, 1.75, 35.61], [8.53, 1.75, 33.5], [8.93, 3.83, 33.47], [8.93, 3.82, 31.33], [8.53, 1.74, 31.38], [8.53, 1.73, 29.24], [8.94, 3.82, 29.23], [8.91, 3.82, 27.23], [8.52, 1.76, 27.04], [6.15, 0.09, 37.62], [6.54, 2.16, 37.82], [6.54, 2.17, 35.59], [6.15, 0.09, 35.61], [6.15, 0.08, 33.5], [6.55, 2.16, 33.47], [6.54, 2.16, 31.33], [6.15, 0.08, 31.39], [6.15, 0.07, 29.26], [6.54, 2.16, 29.24], [6.55, 2.14, 27.25], [6.12, 0.09, 27.13], [3.76, 9.23, 37.62], [4.16, 0.5, 37.82], [4.16, 0.5, 35.59], [3.76, 9.23, 35.61], [3.76, 9.23, 33.5], [4.16, 0.5, 33.47], [4.15, 0.5, 31.33], [3.76, 9.22, 31.37], [3.74, 9.23, 29.23], [4.15, 0.5, 29.22], [4.14, 0.49, 27.2], [3.77, 9.23, 27.02], [1.37, 7.57, 37.62], [1.77, 9.64, 37.82], [1.77, 9.65, 35.59], [1.37, 7.57, 35.61], [1.37, 7.56, 33.5], [1.77, 9.64, 33.47], [1.77, 9.64, 31.31], [1.37, 7.57, 31.36], [1.37, 7.57, 29.21], [1.76, 9.64, 29.18], [1.77, 9.66, 27.08], [1.37, 7.57, 27.02], [7.74, 8.4, 37.62], [8.13, 10.47, 37.82], [8.13, 10.48, 35.59], [7.74, 8.4, 35.61], [7.74, 8.4, 33.5], [8.14, 10.48, 33.47], [8.13, 10.47, 31.32], [7.74, 8.39, 31.37], [7.74, 8.39, 29.23], [8.13, 10.47, 29.19], [8.1, 10.49, 27.08], [7.73, 8.38, 27.04], [5.35, 6.74, 37.62], [5.75, 8.81, 37.82], [5.75, 8.81, 35.59], [5.35, 6.74, 35.61], [5.35, 6.73, 33.5], [5.75, 8.81, 33.47], [5.75, 8.81, 31.32], [5.35, 6.73, 31.38], [5.36, 6.73, 29.24], [5.74, 8.81, 29.23], [5.76, 8.81, 27.23], [5.35, 6.72, 27.05]], "relaxed_positions_A": [[2.79, 0.64, 7.26], [4.52, 2.5, 6.98], [3.41, 3.84, 8.27], [0.71, 1.5, 8.42], [1.79, 3.02, 9.53], [0.01, 4.85, 9.87], [2.59, 2.16, 11.76], [4.38, 0.32, 12.09], [3.36, 4.18, 13.22], [0.77, 1.23, 13.34], [1.79, 5.08, 14.47], [0.0, 3.24, 14.8], [2.59, 0.54, 16.72], [4.38, 2.38, 17.05], [3.36, 3.93, 18.18], [0.77, 1.48, 18.3], [1.79, 3.02, 19.43], [0.0, 4.86, 19.76], [2.58, 2.17, 21.71], [4.44, 0.37, 22.02], [3.26, 4.21, 23.23], [0.82, 1.17, 23.36], [1.83, 5.4, 24.43], [0.2, 3.36, 24.58], [2.79, 6.05, 7.26], [4.52, 7.9, 6.98], [3.41, 9.24, 8.27], [0.71, 6.9, 8.42], [1.79, 8.42, 9.53], [0.01, 10.25, 9.87], [2.59, 7.56, 11.76], [4.38, 5.72, 12.09], [3.36, 9.58, 13.22], [0.77, 6.63, 13.34], [1.79, 10.49, 14.47], [0.0, 8.64, 14.8], [2.59, 5.94, 16.72], [4.38, 7.79, 17.05], [3.36, 9.33, 18.18], [0.77, 6.88, 18.3], [1.79, 8.42, 19.43], [0.0, 10.26, 19.76], [2.65, 7.47, 21.57], [4.36, 5.63, 22.0], [3.32, 9.58, 22.96], [0.74, 6.64, 23.07], [1.98, 10.47, 24.42], [0.09, 8.67, 24.44], [7.96, 0.64, 7.26], [9.69, 2.5, 6.98], [8.58, 3.84, 8.27], [5.88, 1.5, 8.42], [6.96, 3.02, 9.53], [5.18, 4.85, 9.87], [7.76, 2.16, 11.76], [9.55, 0.32, 12.09], [8.53, 4.18, 13.22], [5.94, 1.23, 13.34], [6.96, 5.08, 14.47], [5.17, 3.24, 14.8], [7.76, 0.54, 16.72], [9.55, 2.38, 17.05], [8.53, 3.93, 18.18], [5.94, 1.48, 18.3], [6.96, 3.02, 19.43], [5.17, 4.86, 19.76], [7.75, 2.23, 21.75], [9.57, 0.4, 22.0], [8.46, 4.21, 23.32], [6.03, 1.16, 23.38], [6.91, 5.28, 24.54], [5.18, 3.24, 24.59], [7.96, 6.05, 7.26], [9.69, 7.9, 6.98], [8.58, 9.24, 8.27], [5.88, 6.9, 8.42], [6.96, 8.42, 9.53], [5.18, 10.25, 9.87], [7.76, 7.56, 11.76], [9.55, 5.72, 12.09], [8.53, 9.58, 13.22], [5.94, 6.63, 13.34], [6.96, 10.49, 14.47], [5.17, 8.64, 14.8], [7.76, 5.94, 16.72], [9.55, 7.79, 17.05], [8.53, 9.33, 18.18], [5.94, 6.88, 18.3], [6.96, 8.42, 19.43], [5.17, 10.26, 19.76], [7.78, 7.51, 21.62], [9.47, 5.63, 22.0], [8.53, 9.59, 22.99], [5.94, 6.6, 23.16], [7.14, 10.41, 24.47], [5.19, 8.66, 24.39], [9.33, 5.9, 37.63], [9.72, 7.98, 37.84], [9.72, 7.98, 35.6], [9.33, 5.91, 35.63], [9.33, 5.9, 33.51], [9.73, 7.98, 33.48], [9.72, 7.98, 31.33], [9.33, 5.9, 31.39], [9.33, 5.91, 29.26], [9.72, 7.98, 29.2], [9.71, 7.97, 27.2], [9.34, 5.89, 27.07], [2.96, 5.07, 37.63], [3.36, 7.15, 37.84], [3.36, 7.15, 35.6], [2.96, 5.07, 35.63], [2.96, 5.07, 33.51], [3.36, 7.15, 33.48], [3.36, 7.15, 31.33], [2.96, 5.07, 31.4], [2.96, 5.08, 29.28], [3.37, 7.15, 29.22], [3.36, 7.15, 27.21], [2.99, 5.06, 27.15], [0.58, 3.41, 37.63], [0.97, 5.49, 37.84], [0.97, 5.49, 35.6], [0.58, 3.41, 35.63], [0.58, 3.41, 33.51], [0.98, 5.49, 33.48], [0.98, 5.49, 31.33], [0.58, 3.41, 31.39], [0.58, 3.41, 29.26], [0.97, 5.49, 29.21], [1.01, 5.5, 27.16], [0.58, 3.39, 27.01], [6.94, 4.24, 37.63], [7.34, 6.32, 37.84], [7.34, 6.32, 35.6], [6.94, 4.24, 35.63], [6.94, 4.24, 33.51], [7.34, 6.32, 33.48], [7.34, 6.32, 31.35], [6.94, 4.24, 31.41], [6.95, 4.25, 29.29], [7.34, 6.32, 29.22], [7.34, 6.29, 27.12], [6.95, 4.22, 27.19], [4.55, 2.58, 37.63], [4.95, 4.66, 37.84], [4.95, 4.66, 35.6], [4.55, 2.58, 35.63], [4.55, 2.58, 33.51], [4.95, 4.66, 33.48], [4.95, 4.66, 31.34], [4.55, 2.58, 31.39], [4.55, 2.58, 29.27], [4.95, 4.66, 29.25], [4.97, 4.69, 27.26], [4.56, 2.58, 26.97], [2.17, 0.92, 37.63], [2.57, 2.99, 37.84], [2.56, 3.0, 35.6], [2.17, 0.92, 35.63], [2.17, 0.92, 33.51], [2.57, 2.99, 33.48], [2.56, 2.99, 31.33], [2.17, 0.91, 31.4], [2.16, 0.91, 29.28], [2.57, 2.99, 29.23], [2.58, 2.99, 27.25], [2.16, 0.94, 27.17], [10.12, 10.06, 37.63], [0.18, 1.33, 37.84], [0.18, 1.33, 35.6], [10.12, 10.06, 35.63], [10.12, 10.06, 33.51], [0.18, 1.33, 33.48], [0.18, 1.33, 31.33], [10.12, 10.06, 31.38], [10.12, 10.05, 29.24], [0.18, 1.33, 29.23], [0.16, 1.3, 27.23], [10.1, 10.08, 27.06], [8.53, 1.75, 37.63], [8.93, 3.82, 37.84], [8.93, 3.83, 35.6], [8.53, 1.75, 35.63], [8.53, 1.75, 33.51], [8.93, 3.83, 33.48], [8.93, 3.83, 31.33], [8.53, 1.75, 31.4], [8.53, 1.73, 29.27], [8.94, 3.82, 29.24], [8.92, 3.83, 27.26], [8.52, 1.75, 27.07], [6.14, 0.09, 37.63], [6.54, 2.16, 37.84], [6.54, 2.16, 35.6], [6.14, 0.09, 35.63], [6.15, 0.08, 33.51], [6.54, 2.16, 33.48], [6.55, 2.16, 31.34], [6.14, 0.08, 31.4], [6.15, 0.08, 29.28], [6.54, 2.16, 29.24], [6.55, 2.15, 27.26], [6.12, 0.1, 27.16], [3.76, 9.23, 37.63], [4.16, 0.5, 37.84], [4.15, 0.5, 35.6], [3.76, 9.23, 35.63], [3.76, 9.23, 33.51], [4.16, 0.5, 33.48], [4.15, 0.5, 31.34], [3.76, 9.23, 31.39], [3.75, 9.23, 29.25], [4.15, 0.5, 29.23], [4.14, 0.49, 27.23], [3.76, 9.24, 27.05], [1.37, 7.57, 37.63], [1.77, 9.64, 37.84], [1.77, 9.64, 35.6], [1.37, 7.57, 35.63], [1.37, 7.56, 33.51], [1.77, 9.64, 33.48], [1.77, 9.64, 31.33], [1.37, 7.56, 31.39], [1.37, 7.57, 29.25], [1.76, 9.64, 29.21], [1.77, 9.66, 27.14], [1.38, 7.56, 27.07], [7.74, 8.4, 37.63], [8.13, 10.47, 37.84], [8.13, 10.48, 35.6], [7.74, 8.4, 35.63], [7.74, 8.4, 33.51], [8.13, 10.47, 33.48], [8.13, 10.47, 31.34], [7.74, 8.4, 31.39], [7.74, 8.39, 29.27], [8.13, 10.47, 29.21], [8.1, 10.5, 27.13], [7.73, 8.38, 27.07], [5.35, 6.74, 37.63], [5.75, 8.81, 37.84], [5.75, 8.81, 35.6], [5.35, 6.74, 35.63], [5.35, 6.73, 33.51], [5.75, 8.81, 33.48], [5.75, 8.81, 31.34], [5.35, 6.73, 31.39], [5.36, 6.74, 29.26], [5.74, 8.81, 29.23], [5.76, 8.81, 27.24], [5.35, 6.73, 27.09]], "largest_force_eV_per_A": 0.05}, "run_times": ["structure search with the learned potential PET-MAD and D3 (252 atoms): 509 s on 16 vCPUs (AMD EPYC).", "r²SCAN+rVV10 potentials and edges of a bulk crystal in our DFT code (12 atoms): 7 s on 16 vCPUs (AMD EPYC).", "HSE06 band edges of a bulk crystal in our DFT code (12 atoms): 13 s on 16 vCPUs (AMD EPYC).", "r²SCAN+rVV10 relaxation of a slab in our DFT code, 3 runs (96 to 252 atoms): 51 to 711 s each on 16 vCPUs (AMD EPYC, Intel Xeon).", "r²SCAN+rVV10 single point of a slab in our DFT code (252 atoms): 446 s on 60 vCPUs (Intel Xeon).", "r²SCAN+rVV10 single point of a slab in our DFT code, 2 runs (96 to 156 atoms): 103 to 196 s each on 16 vCPUs (AMD EPYC)."]}